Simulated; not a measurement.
{"material": "I4/mmm La₂O₂Te(103) on Amm2 KNbO₃(010)", "family": "junctions of semiconductors and insulators", "design": {"substrate": "KNbO3", "film": "La2O2Te", "fit": 1}, "method": "One abrupt interface between two stoichiometric slabs in vacuum, at 0 K, with the film strained to the substrate. Indices are on the axes of each space group's standard setting. Each crystal was relaxed beforehand in r²SCAN+rVV10 in VASP. The learned potential PET-MAD ranked its faces and endings, and with D3 chose the arrangement, and but for magnetic metals and some other magnets set the film's thinning and inner displacements and each slab's far face, which DFT holds as they are. r²SCAN+rVV10 in our DFT code (PAW, 480 eV, dipole correction) relaxed up to 6 Å on each side of the interface, and the same atoms of each slab alone, for up to three pairs of endings. The values are those of the pair with the highest work of separation less the cost of its two cuts, which is the potential's less what the bare slabs gain in DFT. Band edges are those of the unstrained bulk crystals in HSE06, plus any spin–orbit shift from r²SCAN in VASP, lined up by the atoms' potentials in each slab's middle, and followed to the interface along any field there.", "check_against_measurements": {"summary": "The valence offsets were compared with published measurements on 103 pairs, whatever face was measured, and the conduction offsets on 40, many of them derived from measured gaps. They were 0.91 and 0.93 eV off (root mean square). Half of the valence offsets were within 0.38 eV, but 19 missed by over 1 eV, and the worst by 3.9 eV. Sorted afterwards, those with a face that is said to be made neutral by a partly filled plane, or with a warning of a field, did no better than predicting no change, and those with a gap of over 6 eV were about 1.2 eV off. The work and the dipole are unchecked. About a fifth of the library was added after this comparison: most of its magnets, ordered alloys and semimetals, every crystal of over 24 atoms, and those with Pr, Nd or a noble gas.", "properties": {"valence offset": {"bar": "missed, with a mean error in a change of 0.92 eV, against a bar of 0.35 and 1.76 for predicting no change", "least_change_taken_as_resolved": "0.95 eV"}, "conduction offset": {"bar": "missed, with a mean error in a change of 0.70 eV, against a bar of 0.35 and 1.42 for predicting no change", "least_change_taken_as_resolved": "0.95 eV"}}}, "known_limit": "Our DFT code often warns that a k-mesh, which is shifted off Γ, lacks the crystal's symmetry. For 107 bulk crystals with that warning, the HSE06 gaps were within 0.1 eV of VASP's. Its effect on the slabs is untested.", "warnings": ["Nothing tests how far the two crystals would react in time, or whether this interface could be grown. Other faces, endings or oxygen contents can give very different values."], "caution": "Some of these results are doubtful; see the notes after them.", "substrate": {"formula": "KNbO3", "space_group": "Amm2", "lattice_lengths_A": [3.965, 5.683, 5.701], "face": "(010)", "cells_in_the_ending": 1, "outer_planes_before_relaxing": "O, KNbO at 1.4 Å, O₂ at 2.8 Å (the cut goes through a plane of O₂, and leaves it partly filled, with O)", "on_the_relaxed_bare_face": "each element's outermost atom lies at a depth of 0.0 Å for O, 0.9 Å for K and 1.4 Å for Nb", "hse06_gap_eV": 3.29, "r2scan_rvv10_gap_without_spin_orbit_coupling_eV": 2.38, "spin_orbit_coupling_included": true, "bare_ionisation_energy_eV": 7.58, "bare_electron_affinity_eV": 4.29}, "film": {"formula": "La2O2Te", "space_group": "I4/mmm", "lattice_lengths_A": [4.113, 4.113, 13.07], "face": "(103)", "cells_in_the_ending": 1, "outer_planes_before_relaxing": "O, La₂Te at 0.7 Å, O at 1.5 Å, O at 3.0 Å", "on_the_relaxed_bare_face": "each element's outermost atom lies at a depth of 0.0 Å for O, 0.8 Å for La and 0.8 Å for Te", "note": "The lattice lengths are the unstrained crystal's, and the bare levels the strained film's.", "hse06_gap_eV": 2.62, "r2scan_rvv10_gap_without_spin_orbit_coupling_eV": 2.46, "spin_orbit_coupling_included": true, "bare_ionisation_energy_eV": 4.21, "bare_electron_affinity_eV": 1.59}, "fit": "2 cells of La₂O₂Te(103) on 3 of KNbO₃(010), with [010] along [100], in 67.8 Å² and 175 atoms; the film is strained by −3.6% and −4.8% in the plane and +3.7% along its normal", "values": {"valence_offset_eV": 2.72, "conduction_offset_eV": 2.05, "work_of_separation_J_per_m2": 1.05, "shortest_distance_across_A": 2.06, "interface_dipole_eV": -0.65, "alignment": "staggered (type II), with the lower conduction edge in KNbO₃ and the higher valence edge in La₂O₂Te"}, "standard_errors": {}, "definitions": {"valence_offset_eV": "The film's valence edge less the substrate's.", "conduction_offset_eV": "The film's conduction edge less the substrate's.", "work_of_separation_J_per_m2": "The energy to part the interface into two relaxed slabs, with the film still strained.", "shortest_distance_across_A": "The shortest distance between an atom of the substrate and one of the film.", "interface_dipole_eV": "How far joining raises the film's levels against the substrate's, from where a common vacuum level puts them."}, "search": ["the learned potential PET-MAD, with D3's dispersion, relaxed 32 placings, and has a work of separation of 1.16 J/m² for this one", "KNbO₃ ends, before relaxing and in one cell of its face, in O, KNbO at 1.4 Å, O₂ at 2.8 Å (the cut goes through a plane of O₂, and leaves it partly filled, with O)", "La₂O₂Te ends, before relaxing and in one cell of its face, in O, La₂Te at 0.7 Å, O at 1.5 Å, O at 3.0 Å"], "other_endings": [], "bonding": "shortest distance across 2.06 Å (O–Nb, the film's atom first); contacts within 1.17 times their covalent radii and 0.7 Å of both atoms' shortest: O–Nb 1.5 per nm² at 2.06 Å, La–O 5.9 per nm² at 2.37–2.73 Å, O–K 1.5 per nm² at 2.58 Å, La–K 1.5 per nm² at 3.58 Å, Te–K 4.4 per nm² at 3.73–3.95 Å", "structure": {"cell_A": [[3.965, 0.0, 0.0], [0.0, 17.104, 0.0], [0.0, 0.0, 56.0]], "symbols": "O K Nb O O O K Nb O O O K Nb O O O K Nb O O O K Nb O O O K Nb O O O K Nb O O O K Nb O O O K Nb O O O K Nb O O O K Nb O O O K Nb O O O K Nb O O O K Nb O O O K Nb O O O K Nb O O O K Nb O O O K Nb O O O K Nb O O O K Nb O O O K Nb O O O La Te La O O La Te La O O La Te La O O La Te La O O La Te La O O La Te La O O La Te La O O La Te La O O La Te La O O La Te La O O La Te La O O La Te La O O La Te La O O La Te La O", "substrate_atoms": 105, "positions_from_the_learned_potential_A": [[1.98, 1.57, 7.49], [0.0, 5.73, 8.46], [1.98, 2.7, 8.84], [3.97, 3.1, 8.75], [1.98, 1.57, 10.28], [1.98, 4.51, 10.07], [0.0, 2.86, 11.64], [2.0, 5.6, 11.59], [3.96, 0.09, 11.62], [1.98, 4.35, 13.01], [1.98, 1.5, 13.03], [0.0, 5.68, 14.44], [1.98, 2.76, 14.44], [0.0, 2.94, 14.44], [1.98, 1.5, 15.85], [1.98, 4.35, 15.87], [0.0, 2.83, 17.28], [1.98, 5.61, 17.28], [0.0, 0.09, 17.28], [1.98, 4.35, 18.69], [1.98, 1.5, 18.72], [0.0, 5.68, 20.12], [1.98, 2.76, 20.12], [0.0, 2.94, 20.12], [1.98, 1.45, 21.54], [1.98, 4.33, 21.6], [0.0, 2.89, 22.87], [1.95, 5.69, 22.94], [3.96, 0.03, 22.98], [1.98, 4.47, 24.43], [1.97, 1.47, 24.28], [3.96, 5.6, 25.75], [2.0, 2.76, 25.57], [3.96, 3.02, 25.59], [1.97, 1.79, 27.07], [1.98, 7.27, 7.49], [0.0, 11.43, 8.46], [1.98, 8.4, 8.84], [3.97, 8.81, 8.75], [1.98, 7.27, 10.28], [1.98, 10.22, 10.07], [0.0, 8.56, 11.64], [2.0, 11.3, 11.59], [3.96, 5.79, 11.62], [1.98, 10.06, 13.01], [1.98, 7.21, 13.03], [0.0, 11.39, 14.44], [1.98, 8.46, 14.44], [0.0, 8.64, 14.44], [1.98, 7.21, 15.85], [1.98, 10.06, 15.87], [0.0, 8.53, 17.28], [1.98, 11.31, 17.28], [0.0, 5.79, 17.28], [1.98, 10.06, 18.69], [1.98, 7.21, 18.72], [0.0, 11.39, 20.12], [1.98, 8.46, 20.12], [0.0, 8.64, 20.12], [1.99, 7.18, 21.53], [1.98, 10.03, 21.68], [3.96, 8.58, 23.02], [1.98, 11.28, 23.12], [0.0, 5.81, 22.96], [1.98, 10.06, 24.57], [1.98, 7.3, 24.37], [0.0, 11.48, 25.88], [1.99, 8.3, 25.98], [3.96, 8.68, 26.1], [1.98, 6.67, 26.87], [1.98, 12.97, 7.49], [0.0, 0.03, 8.46], [1.98, 14.1, 8.84], [3.97, 14.51, 8.75], [1.98, 12.97, 10.28], [1.98, 15.92, 10.07], [0.0, 14.26, 11.64], [2.0, 17.0, 11.59], [3.96, 11.49, 11.62], [1.98, 15.76, 13.01], [1.98, 12.91, 13.03], [0.0, 17.09, 14.44], [1.98, 14.16, 14.44], [0.0, 14.34, 14.44], [1.98, 12.91, 15.85], [1.98, 15.76, 15.87], [0.0, 14.24, 17.28], [1.98, 17.01, 17.28], [0.0, 11.49, 17.28], [1.98, 15.76, 18.69], [1.98, 12.91, 18.72], [0.0, 17.09, 20.12], [1.98, 14.16, 20.12], [0.0, 14.34, 20.12], [1.98, 12.93, 21.57], [1.98, 15.74, 21.56], [0.01, 14.18, 22.96], [2.04, 17.05, 22.86], [3.95, 11.47, 23.07], [1.98, 15.76, 24.42], [1.96, 12.82, 24.57], [0.01, 0.11, 26.05], [2.03, 14.42, 25.73], [3.95, 14.21, 25.9], [1.95, 15.4, 27.31], [1.96, 0.1, 48.51], [1.96, 2.32, 47.71], [1.96, 13.54, 47.74], [3.94, 16.3, 47.76], [3.94, 1.38, 46.93], [1.96, 2.7, 45.42], [3.94, 13.51, 44.72], [1.96, 16.21, 44.68], [3.94, 1.81, 44.56], [1.96, 12.58, 43.86], [3.94, 13.94, 42.37], [3.95, 16.16, 41.62], [1.96, 1.78, 41.57], [1.96, 13.04, 41.53], [1.96, 15.26, 40.78], [3.94, 16.63, 39.27], [3.95, 1.75, 38.52], [3.95, 13.01, 38.47], [1.96, 15.73, 38.42], [1.96, 0.84, 37.68], [3.94, 2.21, 36.17], [1.96, 12.99, 35.42], [3.95, 15.7, 35.37], [1.96, 1.31, 35.32], [1.96, 3.53, 34.58], [1.96, 13.38, 33.08], [1.96, 15.61, 32.28], [3.94, 1.28, 32.38], [3.94, 12.51, 32.2], [3.95, 14.66, 31.48], [1.96, 16.03, 30.08], [1.96, 1.16, 29.35], [3.94, 4.01, 29.31], [3.94, 15.17, 29.03], [3.95, 0.3, 28.66], [3.94, 8.65, 48.51], [3.94, 10.87, 47.71], [3.94, 4.99, 47.74], [1.95, 7.75, 47.76], [1.96, 9.93, 46.93], [3.94, 11.25, 45.42], [1.96, 4.96, 44.72], [3.94, 7.66, 44.68], [1.96, 10.36, 44.56], [3.94, 4.03, 43.86], [1.96, 5.39, 42.37], [1.96, 7.61, 41.62], [3.95, 10.33, 41.57], [3.94, 4.49, 41.53], [3.95, 6.71, 40.78], [1.96, 8.08, 39.27], [1.96, 10.3, 38.52], [1.96, 4.46, 38.47], [3.94, 7.18, 38.42], [3.95, 9.39, 37.68], [1.96, 10.77, 36.17], [3.95, 4.43, 35.42], [1.96, 7.15, 35.37], [3.94, 9.86, 35.32], [3.95, 12.08, 34.58], [3.95, 4.93, 33.11], [3.94, 7.14, 32.35], [1.96, 9.81, 32.19], [1.96, 4.0, 32.24], [1.97, 6.26, 31.56], [3.95, 7.65, 29.9], [3.95, 9.75, 29.01], [1.97, 12.39, 28.96], [1.96, 6.58, 29.19], [1.97, 9.02, 28.01]], "relaxed_positions_A": [[1.98, 1.57, 7.49], [0.0, 5.73, 8.46], [1.98, 2.7, 8.84], [3.97, 3.1, 8.75], [1.98, 1.57, 10.28], [1.98, 4.51, 10.07], [0.0, 2.86, 11.64], [2.0, 5.6, 11.59], [3.96, 0.09, 11.62], [1.98, 4.35, 13.01], [1.98, 1.5, 13.03], [0.0, 5.68, 14.44], [1.98, 2.76, 14.44], [0.0, 2.94, 14.44], [1.98, 1.5, 15.85], [1.98, 4.35, 15.87], [0.0, 2.83, 17.28], [1.98, 5.61, 17.28], [0.0, 0.09, 17.28], [1.98, 4.35, 18.69], [1.98, 1.5, 18.72], [0.0, 5.68, 20.12], [1.98, 2.76, 20.12], [0.0, 2.94, 20.12], [1.98, 1.43, 21.52], [1.98, 4.3, 21.56], [0.01, 2.88, 22.87], [1.99, 5.69, 22.95], [3.96, 0.01, 22.96], [1.97, 4.44, 24.39], [1.96, 1.44, 24.27], [3.96, 5.59, 25.71], [1.99, 2.73, 25.57], [3.96, 3.0, 25.58], [1.97, 1.74, 27.05], [1.98, 7.27, 7.49], [0.0, 11.43, 8.46], [1.98, 8.4, 8.84], [3.97, 8.81, 8.75], [1.98, 7.27, 10.28], [1.98, 10.22, 10.07], [0.0, 8.56, 11.64], [2.0, 11.3, 11.59], [3.96, 5.79, 11.62], [1.98, 10.06, 13.01], [1.98, 7.21, 13.03], [0.0, 11.39, 14.44], [1.98, 8.46, 14.44], [0.0, 8.64, 14.44], [1.98, 7.21, 15.85], [1.98, 10.06, 15.87], [0.0, 8.53, 17.28], [1.98, 11.31, 17.28], [0.0, 5.79, 17.28], [1.98, 10.06, 18.69], [1.98, 7.21, 18.72], [0.0, 11.39, 20.12], [1.98, 8.46, 20.12], [0.0, 8.64, 20.12], [1.98, 7.16, 21.49], [1.97, 10.01, 21.62], [3.96, 8.55, 23.02], [1.99, 11.26, 23.1], [-0.0, 5.77, 22.91], [1.98, 10.01, 24.51], [1.98, 7.22, 24.3], [0.0, 11.43, 25.84], [1.97, 8.28, 25.97], [3.96, 8.6, 25.98], [1.98, 6.66, 26.83], [1.98, 12.97, 7.49], [0.0, 0.03, 8.46], [1.98, 14.1, 8.84], [3.97, 14.51, 8.75], [1.98, 12.97, 10.28], [1.98, 15.92, 10.07], [0.0, 14.26, 11.64], [2.0, 17.0, 11.59], [3.96, 11.49, 11.62], [1.98, 15.76, 13.01], [1.98, 12.91, 13.03], [0.0, 17.09, 14.44], [1.98, 14.16, 14.44], [0.0, 14.34, 14.44], [1.98, 12.91, 15.85], [1.98, 15.76, 15.87], [0.0, 14.24, 17.28], [1.98, 17.01, 17.28], [0.0, 11.49, 17.28], [1.98, 15.76, 18.69], [1.98, 12.91, 18.72], [0.0, 17.09, 20.12], [1.98, 14.16, 20.12], [0.0, 14.34, 20.12], [1.98, 12.93, 21.54], [1.98, 15.74, 21.54], [0.02, 14.14, 22.96], [2.07, 17.03, 22.87], [3.95, 11.43, 23.02], [1.98, 15.71, 24.39], [1.95, 12.78, 24.5], [0.01, 0.08, 26.08], [2.04, 14.38, 25.73], [3.95, 14.15, 25.86], [1.94, 15.41, 27.25], [1.96, 0.06, 48.56], [1.96, 2.28, 47.76], [1.96, 13.5, 47.79], [3.94, 16.26, 47.81], [3.95, 1.33, 46.98], [1.96, 2.66, 45.47], [3.95, 13.46, 44.77], [1.96, 16.16, 44.73], [3.95, 1.76, 44.61], [1.97, 12.54, 43.91], [3.95, 13.9, 42.42], [3.95, 16.12, 41.67], [1.97, 1.73, 41.62], [1.97, 13.0, 41.58], [1.97, 15.22, 40.83], [3.95, 16.59, 39.32], [3.95, 1.7, 38.57], [3.95, 12.97, 38.52], [1.97, 15.69, 38.48], [1.97, 0.8, 37.73], [3.95, 2.17, 36.22], [1.97, 12.94, 35.47], [3.95, 15.66, 35.42], [1.97, 1.27, 35.37], [1.97, 3.48, 34.63], [1.97, 13.36, 33.11], [1.97, 15.61, 32.33], [3.95, 1.25, 32.4], [3.95, 12.49, 32.26], [3.95, 14.64, 31.49], [1.97, 16.05, 30.1], [1.97, 1.18, 29.38], [3.95, 3.99, 29.32], [3.95, 15.18, 29.09], [3.95, 0.31, 28.65], [3.95, 8.61, 48.56], [3.94, 10.83, 47.76], [3.94, 4.95, 47.79], [1.96, 7.7, 47.81], [1.96, 9.88, 46.98], [3.95, 11.21, 45.47], [1.96, 4.91, 44.77], [3.95, 7.61, 44.73], [1.96, 10.31, 44.61], [3.95, 3.99, 43.91], [1.97, 5.35, 42.42], [1.97, 7.57, 41.67], [3.95, 10.28, 41.62], [3.95, 4.45, 41.58], [3.95, 6.66, 40.83], [1.97, 8.04, 39.32], [1.97, 10.25, 38.57], [1.97, 4.42, 38.52], [3.95, 7.13, 38.48], [3.95, 9.35, 37.73], [1.97, 10.72, 36.22], [3.95, 4.39, 35.47], [1.97, 7.1, 35.42], [3.95, 9.82, 35.37], [3.95, 12.04, 34.63], [3.95, 4.92, 33.14], [3.95, 7.12, 32.36], [1.97, 9.81, 32.08], [1.97, 3.97, 32.28], [1.97, 6.25, 31.55], [3.95, 7.66, 29.84], [3.96, 9.78, 29.02], [1.97, 12.39, 28.85], [1.97, 6.56, 29.2], [1.98, 9.09, 27.86]], "largest_force_eV_per_A": 0.073}, "notes_on_the_results": {"warnings": ["KNbO₃'s bare levels, and so the dipole, are those of its partly filled plane, and may be far from a real surface's. So may the line-up, where the crystals hardly bond.", "In the slab of La₂O₂Te, the elements' potentials have shifted from the bulk's by amounts that differ by 0.33 eV, and their mean places its edges.", "The joined cell has rearranged, moving an atom of O in KNbO₃ by 2.5 Å, and another search could end elsewhere."]}, "run_times": ["structure search with the learned potential PET-MAD and D3 (175 atoms): 534 s on 16 vCPUs (AMD EPYC).", "r²SCAN+rVV10 potentials and edges of a bulk crystal in our DFT code, 2 runs (5 atoms): 6 to 8 s each on 16 vCPUs (AMD EPYC, Intel Xeon).", "HSE06 band edges of a bulk crystal in our DFT code, 2 runs (5 atoms): 6 to 17 s each on 16 vCPUs (AMD EPYC, Intel Xeon).", "r²SCAN+rVV10 relaxation of a slab in our DFT code, 3 runs (70 to 175 atoms): 181 to 1,663 s each on 16 vCPUs (Intel Xeon).", "r²SCAN+rVV10 single point of a slab in our DFT code, 3 runs (70 to 175 atoms): 92 to 663 s each on 16 vCPUs (Intel Xeon)."]}